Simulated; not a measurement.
{"formula": "Hf4Pd15Au", "space_group": "P4/mmm", "property": "Bader charges", "method": {"name": "r²SCAN, with Bader's analysis of the density", "program": "our DFT code", "known_error": "In our tests on over 100 crystals, our DFT code's and VASP's mean charges of an element differed by 0.01 e in the median, and by about 0.3 e at most, in perchlorates, where our DFT code's match a calculation with all the electrons."}, "notes": ["Sites are numbered by element in the order of the structure's list, and are given only where an element's atoms differ by 0.05 e or more.", "A Bader charge is not an oxidation state: in a salt it's usually smaller, and in an alloy it also counts how the atoms share the space.", "Our own script averages the atoms' charges, and gives any maximum of the density on a bond between two like atoms of a non-metal or metalloid to those atoms.", "Electrons between the atoms, as in an electride, count as an atom's unless the density has a maximum there.", "The values leave out spin–orbit coupling."], "structure": {"cell": {"a": 3.978, "c": 19.924}, "sites": [["Hf", "2g", 0, 0, 0.1962], ["Hf", "2g", 0, 0, 0.3994], ["Pd", "1c", 0.5, 0.5, 0], ["Pd", "2e", 0, 0.5, 0.5], ["Pd", "2h", 0.5, 0.5, 0.2025], ["Pd", "2h", 0.5, 0.5, 0.4006], ["Pd", "4i", 0, 0.5, 0.1035], ["Pd", "4i", 0, 0.5, 0.3014], ["Au", "1a", 0, 0, 0]], "relaxed_in": "r²SCAN", "starting_structure": "a guess, made by putting other elements into another crystal's structure, and relaxing or resizing it with learned potentials"}, "values": {"mean_charges_e": {"Hf": 1.85, "Pd": -0.48, "Au": -0.23}, "charges_of_unlike_sites_e": {"Pd1": -0.02, "Pd2": -0.6, "Pd3": -0.55, "Pd4": -0.6, "Pd5": -0.33, "Pd6": -0.58}, "mean_basin_volumes_Å3": {"Hf": 12.3, "Pd": 16.5, "Au": 18.1}}, "ground_state": {"method": "r²SCAN", "program": "our DFT code", "energy_above_hull_meV_per_atom": 0, "magnetic_order": "none"}, "run_times": {"this_property": ["Our DFT code, r²SCAN single point with Bader charges (20 atoms, 676 k-points): 69 s on 16 vCPUs (Intel Xeon)."]}}